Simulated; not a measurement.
{"property": "cleavage with guests", "host": "RuAl", "host_structure": "B2", "plane": "(1 1 0)", "guest": "Ir on Ru sites", "coverage": "1.99 per nm², which is 1 in 4 of the plane's own cells", "series": ["The cleavage of B2 RuAl on (1 1 0), with guests on Ru sites, 1 in 4 cells", "The cleavage of B2 RuAl on (1 1 0), with Ir on Ru sites"], "definition": "The guests lie in an ordered sheet at the cut. The work of separation is the energy to part the crystal at a cut, per unit area, and so is the sum of the two new faces' energies. The rigid one moves the two sides apart with no atom relaxed, and the traction is its slope with the opening. The relaxed work's change for each guest is the guest's energy on the new face less that in the crystal, which is the segregation energy in Rice and Wang's theory of embrittlement. A negative one weakens the crystal. The number of guests is fixed, as in a fast fracture, and every cell is neutral. The relaxed work takes them from their lowest form in the crystal to their lowest on a face, and the rigid one parts the crystal as it has relaxed around them. The rigid values are those of one cut. The cut one layer further along, or one that leaves the guests on the other half, can be weaker. Other defects of the same atoms in the crystal, such as an interstitial guest beside a vacancy, weren't searched, and may be lower. The z axis is the plane's normal, so a slab's upper face is (1 1 0).", "method": "r²SCAN in VASP 6.6.1 (a patched build), on 56 sites that are 14.8 Å thick, in a cell of 7.30 × 7.30 Å at 71°, with about 12.5 Å of vacuum once they're apart. The learned potential PET-MAD ranked the plane's cuts, of which r²SCAN's lowest was taken, and searched the clean faces for a reconstruction in this cell. It then relaxed the guest from the faces' outermost Ru sites, and from each sort of Ru site in the crystal, in 22 relaxations. r²SCAN relaxed the lowest forms, and every value and structure here is DFT's. In the crystal the plane's lattice and the cell's lean were held, and its height relaxed on the coarser mesh, so the traction at no opening isn't quite zero. Moments were tried with the guest in the crystal. In the guest's relaxations, the host's own atoms were given moments only on a face whose clean form has some. Proposed forms in which a layer peels off were left out, since in a metastable crystal they begin another phase. So were clean faces on which the search's heat or hard shakes had put an atom on another element's site, or sunk one metal below another, which takes diffusion. The slab's middle, with 8 of its atoms, was held as in the crystal. The rest was relaxed on 12 k-points, and the energy is on 32 k-points, with Methfessel–Paxton smearing of 0.2 eV and, where its faces differ, a dipole correction. A relaxation had that only if the slab has a gap and its two vacuum levels differ by over 1 eV. The closed cell has the same points in the plane, and its cut was opened by lengthening its third vector, with fewer points along that as it opens, which can move the curve's tail by up to 3% of the work. All values are from plane waves to 600 eV and the PAW datasets Ru_sv_GW, Al and Ir_sv_GW. Stresses were corrected for the basis's Pulay stress. Moments, parallel on each face, were tried on any d elements among the atoms that lose bonds. A magnetic state is given if it's over 4 meV lower, so where moments are just setting in, a traction can be too high by a few per cent of the peak. PBEsol, RPBE and r²SCAN+rVV10 repeated the key energies, and the traction at r²SCAN's peak, as single points on its structures, strained to their own lattices, but for r²SCAN+rVV10, which is on r²SCAN's. The other functionals had the starting moments of r²SCAN's magnetic states, and tried no others. Bader's charges are from critic2. Neighbours are listed out to 3.15 Å, or to 1.22 times the nearest one's distance if that is more, and gaps are those on the k-mesh. There is no spin–orbit coupling, zero-point motion or temperature.", "known_errors": "Values of this sort haven't been checked against measurements. In a few tests, a finer k-mesh, a thicker slab or single points in a second code, our DFT code, moved a guest's change in the relaxed work by about 0.01 eV, or under 1% of its cell's work. A harder search of 9 random cases moved none by over 0.01 eV. Those forms are included, but a face, or a guest on a site, may have a lower one too. The changes in the rigid work and the traction depend far more on the guest's form, and on how it lies to the cut: with N in AlN, two equally low forms give the first as 0.0 and −1.0 eV. ", "doubts": ["Some of these results are doubtful; see the notes after them."], "change_in_the_relaxed_work_eV_per_guest": {"r2SCAN": 0.05, "PBEsol": 0.02, "RPBE": 0.01, "r2SCAN+rVV10": 0.07}, "agreement_on_that_change": "A method is within 0.03 eV of zero, so the sign is unsure. The methods span 0.06 eV, or 160% of their mean size.", "change_in_the_relaxed_work_percent": {"r2SCAN": 0.4, "PBEsol": 0.2, "RPBE": 0.1, "r2SCAN+rVV10": 0.4}, "change_in_the_rigid_work_eV_per_guest": {"r2SCAN": 0.08, "PBEsol": 0.05, "RPBE": 0.04, "r2SCAN+rVV10": 0.09}, "change_in_the_peak_traction_percent": {"r2SCAN": 0.7, "PBEsol": 0.8, "RPBE": 0.8, "r2SCAN+rVV10": 0.8}, "agreement_on_the_traction's_change": "Every method is within 1.5 percentage points of zero.", "relaxed_work_of_separation_J_per_m2": {"with_guests": {"r2SCAN": 4.89, "PBEsol": 5.07, "RPBE": 4.13, "r2SCAN+rVV10": 5.46}, "clean": {"r2SCAN": 4.87, "PBEsol": 5.06, "RPBE": 4.12, "r2SCAN+rVV10": 5.44}}, "peak_traction_GPa": {"with_guests": {"r2SCAN": 35.6, "PBEsol": 35.1, "RPBE": 30.3, "r2SCAN+rVV10": 36.9}, "clean": {"r2SCAN": 35.3, "PBEsol": 34.9, "RPBE": 30.1, "r2SCAN+rVV10": 36.6}}, "cut": {"bonds_broken_in_the_cell": "16 Ru–Al of 2.58 Å, 8 Ru–Ru of 2.98 Å, 8 Al–Al of 2.98 Å", "outermost_atoms": "4 Ru + 4 Al on both faces", "gap_between_its_atomic_planes_ang": 2.11}, "perfect_crystal_r2SCAN": {"space_group": "Pm-3m (221)", "conventional_cell_to_which_the_indices_refer": {"a_ang": 2.981}, "atoms": [{"element": "Ru", "neighbours_ang": "8 Al at 2.582, 6 Ru at 2.981", "bader_charge_e": -2.05}, {"element": "Al", "neighbours_ang": "8 Ru at 2.582, 6 Al at 2.981", "bader_charge_e": 2.05}]}, "guest_in_the_crystal_r2SCAN": {"distance_from_the_cut's_middle_ang": 1.05, "neighbours_ang": "8 Al at 2.591, 6 Ru at 2.978", "bader_charge_e": -2.59, "expansion_along_the_normal_ang": 0.0, "starts_on_the_coarser_mesh": [{"start": "one of the search's", "ended": "as the one given"}], "structure": {"cell_ang": [[5.962, -4.216, 0.0], [5.962, 4.216, 0.0], [0.0, -2.108, 14.758]], "atoms_ang": ["Ru 0.000 2.104 1.054", "Al -1.495 0.000 1.060", "Ru 0.000 4.215 3.160", "Al -1.489 2.109 3.161", "Ru 0.000 6.324 5.271", "Al -1.489 4.216 5.270", "Ru 0.000 8.431 7.379", "Al -1.491 6.324 7.378", "Ru 0.000 10.540 9.489", "Al -1.489 8.433 9.488", "Ru 0.000 12.651 11.596", "Al -1.488 10.540 11.599", "Al -1.495 12.637 13.704", "Ru 2.981 2.108 1.055", "Al 1.495 0.000 1.060", "Ru 2.981 4.216 3.164", "Al 1.489 2.109 3.161", "Ru 2.982 6.324 5.270", "Al 1.489 4.216 5.270", "Ru 2.982 8.431 7.380", "Al 1.491 6.324 7.378", "Ru 2.981 10.539 9.486", "Al 1.489 8.433 9.488", "Ru 2.981 12.647 11.595", "Al 1.488 10.540 11.599", "Ru 2.976 14.755 13.704", "Al 1.495 12.637 13.704", "Ru 5.962 2.111 1.054", "Al 4.474 0.000 1.051", "Ru 5.962 4.216 3.163", "Al 4.473 2.106 3.162", "Ru 5.962 6.323 5.271", "Al 4.471 4.216 5.271", "Ru 5.962 8.432 7.379", "Al 4.473 6.323 7.380", "Ru 5.962 10.539 9.486", "Al 4.473 8.430 9.489", "Ru 5.962 12.644 11.596", "Al 4.466 10.539 11.590", "Ru 5.962 14.755 13.704", "Al 4.467 12.658 13.704", "Ru 8.943 2.108 1.055", "Al 7.450 0.000 1.051", "Ru 8.942 4.216 3.164", "Al 7.451 2.106 3.162", "Ru 8.942 6.324 5.270", "Al 7.453 4.216 5.271", "Ru 8.942 8.431 7.380", "Al 7.451 6.323 7.380", "Ru 8.942 10.539 9.486", "Al 7.451 8.430 9.489", "Ru 8.943 12.647 11.595", "Al 7.457 10.539 11.590", "Ru 8.948 14.755 13.704", "Al 7.457 12.658 13.704", "Ir 0.000 14.755 13.704"]}}, "guest_on_a_face_r2SCAN": {"face": "upper", "height_over_the_host's_outermost_atom_ang": -0.07, "neighbours_ang": "2 Al at 2.543, 4 Al at 2.576, 2 Ru at 2.966, 2 Ru at 2.992", "bader_charge_e": -2.39, "moment_muB": 0.04, "work_function_eV": 4.79, "moment_muB_per_cell": 2.11, "starts_on_the_coarser_mesh": [{"start": "one of the search's", "ended": "as the one given"}], "structure": {"cell_ang": [[5.962, -4.216, 0.0], [5.962, 4.216, 0.0], [0.0, 0.0, 25.1]], "atoms_ang": ["Ru 0.000 2.107 6.250", "Al -1.490 -0.001 6.293", "Ru 0.000 4.215 8.372", "Al -1.490 2.107 8.348", "Ru 0.000 6.323 10.457", "Al -1.490 4.215 10.465", "Ru 0.000 8.431 12.574", "Al -1.490 6.323 12.574", "Ru 0.000 10.539 14.697", "Al -1.490 8.431 14.681", "Ru 0.000 12.634 16.769", "Al -1.498 10.539 16.810", "Al -1.491 12.654 18.859", "Ru 2.981 2.107 6.249", "Al 1.491 -0.001 6.293", "Ru 2.981 4.215 8.371", "Al 1.491 2.107 8.348", "Ru 2.981 6.323 10.457", "Al 1.491 4.215 10.465", "Ru 2.981 8.431 12.574", "Al 1.491 6.323 12.574", "Ru 2.980 10.539 14.686", "Al 1.491 8.431 14.681", "Ru 2.981 12.647 16.772", "Al 1.499 10.539 16.810", "Ru 2.991 14.755 18.907", "Al 1.492 12.654 18.859", "Ru 5.962 2.107 6.249", "Al 4.472 0.000 6.293", "Ru 5.962 4.216 8.372", "Al 4.472 2.107 8.348", "Ru 5.962 6.323 10.456", "Al 4.472 4.215 10.465", "Ru 5.962 8.431 12.574", "Al 4.472 6.323 12.574", "Ru 5.962 10.539 14.702", "Al 4.472 8.431 14.681", "Ru 5.962 12.660 16.769", "Al 4.456 10.539 16.794", "Ru 5.962 14.755 18.903", "Al 4.471 12.639 18.859", "Ru 8.944 2.107 6.249", "Al 7.453 0.000 6.293", "Ru 8.943 4.215 8.371", "Al 7.453 2.107 8.348", "Ru 8.943 6.323 10.457", "Al 7.453 4.215 10.465", "Ru 8.943 8.431 12.574", "Al 7.453 6.323 12.574", "Ru 8.945 10.539 14.686", "Al 7.453 8.431 14.681", "Ru 8.943 12.647 16.772", "Al 7.469 10.539 16.794", "Ru 8.934 14.755 18.907", "Al 7.454 12.639 18.859", "Ir 0.000 14.755 18.842"]}}, "clean_slab_r2SCAN": {"work_function_eV": 4.8, "moment_muB_per_cell": 2.61, "largest_move_from_the_crystal's_sites_ang": 0.04}, "rigid_opening_with_guests_r2SCAN": {"columns": ["opening_ang", "energy_J_per_m2", "traction_GPa", "largest_moment_muB"], "rows": ["0 | 0.0 | 0.03 | –", "0.25 | 0.393 | 27.4 | –", "0.45 | 1.03 | 34.9 | –", "0.54 | 1.347 | 35.6 | –", "0.65 | 1.732 | 34.7 | 0.26", "0.9 | 2.539 | 29.6 | 0.34", "1.4 | 3.685 | 16.9 | 0.36", "2.2 | 4.522 | 5.84 | 0.33", "apart | 4.9 | – | 0.33"]}, "rigid_opening_clean_r2SCAN": {"columns": ["opening_ang", "energy_J_per_m2", "traction_GPa", "largest_moment_muB"], "rows": ["0 | 0.0 | 0.04 | –", "0.25 | 0.389 | 27.1 | –", "0.45 | 1.019 | 34.6 | –", "0.53 | 1.299 | 35.3 | –", "0.65 | 1.712 | 34.2 | 0.27", "0.9 | 2.511 | 29.4 | 0.34", "1.4 | 3.653 | 16.9 | 0.35", "2.2 | 4.492 | 5.88 | 0.33", "apart | 4.876 | – | 0.32"]}, "notes_on_the_results": {"doubts": ["From either of two starts, a single point for PBEsol's value kept under half the moments of the state that it repeats, so it may be another magnetic state's.", "From either of two starts, a single point for RPBE's value kept under half the moments of the state that it repeats, so it may be another magnetic state's.", "A trial of moments didn't converge, so a lower magnetic state may have been missed.", "r²SCAN gave the host's atoms at the faces moments of up to 0.33 μB, though the crystal isn't a magnet. It tends to overstate metals' magnetism."]}, "run_times": ["r²SCAN relaxation of the crystal, in VASP (2 atoms): 242 s on 16 vCPUs (AMD EPYC).", "a search of cuts and their faces on the learned potential PET-MAD (14 atoms): 96 s on 16 vCPUs (AMD EPYC).", "r²SCAN relaxation of a slab, in VASP, 2 runs (14 atoms): 678 to 755 s each on 16 vCPUs (AMD EPYC, Intel Xeon).", "r²SCAN relaxation of a slab, from a shake, in VASP (14 atoms): 1,520 s on 16 vCPUs (AMD EPYC).", "a search of faces in a wider cell on the learned potential PET-MAD (56 atoms): 302 s on 16 vCPUs (AMD EPYC).", "r²SCAN relaxation of a slab, in VASP, 4 runs (56 atoms): 4,438 to 10,795 s each on 32 vCPUs (AMD EPYC, Intel Xeon).", "r²SCAN relaxation of a slab, from a shake, in VASP (56 atoms): 13,866 s on 32 vCPUs (AMD EPYC).", "a search of a guest's sites on the learned potential PET-MAD (56 atoms): 62 s on 16 vCPUs (Intel Xeon).", "r²SCAN single point of the closed cell, in VASP, 3 runs (56 atoms): 1,090 to 2,026 s each on 32 vCPUs (AMD EPYC).", "r²SCAN single point of a slab, in VASP, 6 runs (56 atoms): 4,129 to 11,036 s each on 32 vCPUs (AMD EPYC, Intel Xeon).", "r²SCAN single point of a partly opened cut, in VASP, 14 runs (56 atoms): 1,306 to 28,825 s each on 32 vCPUs (AMD EPYC, Intel Xeon).", "PBEsol relaxation of the crystal, in VASP (2 atoms): 28 s on 16 vCPUs (AMD EPYC).", "PBEsol single point of the closed cell, in VASP, 2 runs (56 atoms): 920 to 1,171 s each on 32 vCPUs (AMD EPYC, Intel Xeon).", "PBEsol single point of a slab, in VASP, 8 runs (56 atoms): 2,849 to 15,438 s each on 32 vCPUs (AMD EPYC, Intel Xeon).", "PBEsol single point of a partly opened cut, in VASP, 2 runs (56 atoms): 1,486 to 2,033 s each on 32 vCPUs (AMD EPYC).", "RPBE relaxation of the crystal, in VASP (2 atoms): 31 s on 16 vCPUs (AMD EPYC).", "RPBE single point of the closed cell, in VASP, 2 runs (56 atoms): 760 to 1,354 s each on 32 vCPUs (AMD EPYC, Intel Xeon).", "RPBE single point of a slab, in VASP, 8 runs (56 atoms): 4,161 to 10,533 s each on 32 vCPUs (AMD EPYC, Intel Xeon).", "RPBE single point of a partly opened cut, in VASP, 2 runs (56 atoms): 1,496 to 1,740 s each on 32 vCPUs (AMD EPYC).", "r²SCAN+rVV10 single point of the closed cell, in VASP, 2 runs (56 atoms): 962 to 1,974 s each on 32 vCPUs (AMD EPYC, Intel Xeon).", "r²SCAN+rVV10 single point of a slab, in VASP, 6 runs (56 atoms): 3,779 to 11,838 s each on 32 vCPUs (AMD EPYC, Intel Xeon).", "r²SCAN+rVV10 single point of a partly opened cut, in VASP, 2 runs (56 atoms): 1,692 to 4,580 s each on 32 vCPUs (Intel Xeon).", "r²SCAN relaxation of the crystal with its guest, in VASP (56 atoms): 1,813 s on 32 vCPUs (AMD EPYC).", "r²SCAN trial of moments, in VASP (56 atoms): 2,198 s on 32 vCPUs (AMD EPYC)."]}